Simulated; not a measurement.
{"series": "Ta clusters on monolayer MoTe₂", "what_changes": "the number of atoms", "about": "These values are gathered from the members' own records, and the series may have further members that aren't given here. A pair of members is compared in the methods that have both. The methods disagree on it if two put it in opposite orders, each by more than any stated margin, and it's otherwise too close to tell if one is within that margin. Signs are counted likewise. A percentage is null where the mean size is within the margin. Agreement between methods doesn't show that they're right.", "quantities": [{"quantity": "heaped less flat, for the whole cluster (positive if flat is lower), in eV", "methods_and_checks": ["Slab DFT in our DFT code, on the lowest flat and heaped clusters that a search with learned potentials and DFT found. Each semilocal method relaxed those, and any hybrid's or VASP's values are single points. A positive binding is a gain. One that breaks or much stretches a bond of the slab counts as reacted, and is used only where no other was found, or where most clusters react. A cluster is heaped if an atom sits on top of others, or stands over 1.2 Å above one and clearly further from the slab, so an upright one counts. Any other is called flat, and can be tilted, puckered or even three-dimensional. Either may be a saddle. This method missed our own marks against measurements. In r²SCAN+rVV10, dimers' binding on metals had a median error of 47% (0.09 eV; always guessing the measured median gives 34%), too strong in 6 of 14, with the right sign in 10 of 11 changes over 0.1 eV. Lone atoms' binding, nearly all on metals, had a median error of 26% (0.53 eV; always guessing the measured median gives 15%), too strong in 21 of 26, with the right sign in 48 of 62 changes over 0.1 eV. Whether the flat cluster of six is the lower gave the observed wetting in 50 of 59 pairs, and wrongly said 'wets' in 9 and 'does not wet' in 0, while guessing that metals alone are wetted gets 50. No nitride, silica or passivated face was among these. The search can miss a form's lowest cluster, and the slab, its mesh or a sheet's cell can be too small. A search of twice the effort from another seed, on 25 random pairs whose surface mostly stays intact, ended over 0.1 eV lower for 8 of 129 structures and as much higher for 1 (by at most 1.2 eV, or 11% of that one's binding against free atoms). It found 6 forms that the first hadn't, and missed 3. With a denser mesh (and a metal one layer thicker) or a wider sheet, the binding per atom of 12 clusters of four against free atoms moved by at most 0.09 eV (2%). Heaped less flat moved by at most 0.11 eV (10% of its mean size), but for one case whose new search missed the lowest heap, by 2.0 eV."], "members": [{"member": "2 atoms", "note": "Its own record lists doubts.", "r²SCAN+rVV10": 1.26, "HSE06+D3(BJ)": 1.44}, {"member": "3 atoms", "note": "A reacted structure lies 6.5 eV lower in r²SCAN+rVV10. Its own record lists doubts.", "r²SCAN+rVV10": 0.99, "PBEsol": 1.02, "rev-vdW-DF2": 0.77}, {"member": "4 atoms", "note": "Its flat form's atoms differ in height by 1.0 Å, so that form isn't a level layer. Its own record lists doubts.", "r²SCAN+rVV10": -0.91, "PBEsol": -0.77, "rev-vdW-DF2": -0.69, "HSE06+D3(BJ)": -1.32}, {"member": "5 atoms", "note": "Its flat form's atoms differ in height by 0.9 Å, so that form isn't a level layer. Its own record lists doubts.", "r²SCAN+rVV10": -2.15, "PBEsol": -1.96, "rev-vdW-DF2": -1.92}, {"member": "6 atoms", "note": "Its flat form's atoms differ in height by 1.0 Å, so that form isn't a level layer. Its own record lists doubts.", "r²SCAN+rVV10": -3.23, "PBEsol": -3.22, "rev-vdW-DF2": -3.25, "HSE06+D3(BJ)": -2.91}], "agreement": {"margin": 0.05, "all methods": {"on_each_member's_sign": {"agree": 5, "disagree": 0}, "on_each_pair's_order": {"agree": 8, "disagree": 0}}, "PBEsol against r²SCAN+rVV10": {"on_each_member's_sign": {"agree": 4, "disagree": 0}, "on_each_pair's_order": {"agree": 6, "disagree": 0}, "mean_difference": 0.0925, "mean_absolute_difference_as_percent_of_the_mean_size": 5.1, "mean_absolute_difference_in_changes_between_members_as_percent_of_their_mean_size": 4.7}, "rev-vdW-DF2 against r²SCAN+rVV10": {"on_each_member's_sign": {"agree": 4, "disagree": 0}, "on_each_pair's_order": {"agree": 6, "disagree": 0}, "mean_difference": 0.0525, "mean_absolute_difference_as_percent_of_the_mean_size": 9.5, "mean_absolute_difference_in_changes_between_members_as_percent_of_their_mean_size": 11.4}, "HSE06+D3(BJ) against r²SCAN+rVV10": {"on_each_member's_sign": {"agree": 3, "disagree": 0}, "on_each_pair's_order": {"agree": 3, "disagree": 0}, "mean_difference": 0.03, "mean_absolute_difference_as_percent_of_the_mean_size": 16.9, "mean_absolute_difference_in_changes_between_members_as_percent_of_their_mean_size": 16.3}}}, {"quantity": "binding of the last atom, against a lone adatom, in eV", "methods_and_checks": ["Slab DFT in our DFT code, on the lowest flat and heaped clusters that a search with learned potentials and DFT found. Each semilocal method relaxed those, and any hybrid's or VASP's values are single points. A positive binding is a gain. One that breaks or much stretches a bond of the slab counts as reacted, and is used only where no other was found, or where most clusters react. A cluster is heaped if an atom sits on top of others, or stands over 1.2 Å above one and clearly further from the slab, so an upright one counts. Any other is called flat, and can be tilted, puckered or even three-dimensional. Either may be a saddle. This method missed our own marks against measurements. In r²SCAN+rVV10, dimers' binding on metals had a median error of 47% (0.09 eV; always guessing the measured median gives 34%), too strong in 6 of 14, with the right sign in 10 of 11 changes over 0.1 eV. Lone atoms' binding, nearly all on metals, had a median error of 26% (0.53 eV; always guessing the measured median gives 15%), too strong in 21 of 26, with the right sign in 48 of 62 changes over 0.1 eV. Whether the flat cluster of six is the lower gave the observed wetting in 50 of 59 pairs, and wrongly said 'wets' in 9 and 'does not wet' in 0, while guessing that metals alone are wetted gets 50. No nitride, silica or passivated face was among these. The search can miss a form's lowest cluster, and the slab, its mesh or a sheet's cell can be too small. A search of twice the effort from another seed, on 25 random pairs whose surface mostly stays intact, ended over 0.1 eV lower for 8 of 129 structures and as much higher for 1 (by at most 1.2 eV, or 11% of that one's binding against free atoms). It found 6 forms that the first hadn't, and missed 3. With a denser mesh (and a metal one layer thicker) or a wider sheet, the binding per atom of 12 clusters of four against free atoms moved by at most 0.09 eV (2%). Heaped less flat moved by at most 0.11 eV (10% of its mean size), but for one case whose new search missed the lowest heap, by 2.0 eV."], "members": [{"member": "2 atoms", "note": "Its own record lists doubts.", "r²SCAN+rVV10": 2.18, "HSE06+D3(BJ)": 2.22}, {"member": "3 atoms", "note": "A reacted structure lies 6.5 eV lower in r²SCAN+rVV10. Its own record lists doubts.", "r²SCAN+rVV10": 3.92}, {"member": "4 atoms", "note": "Its flat form's atoms differ in height by 1.0 Å, so that form isn't a level layer. Its own record lists doubts.", "r²SCAN+rVV10": 3.83}, {"member": "5 atoms", "note": "Its flat form's atoms differ in height by 0.9 Å, so that form isn't a level layer. Its own record lists doubts.", "r²SCAN+rVV10": 4.06}, {"member": "6 atoms", "note": "Its flat form's atoms differ in height by 1.0 Å, so that form isn't a level layer. Its own record lists doubts."}]}, {"quantity": "energy per atom over the bulk metal, in eV", "methods_and_checks": ["Slab DFT in our DFT code, on the lowest flat and heaped clusters that a search with learned potentials and DFT found. Each semilocal method relaxed those, and any hybrid's or VASP's values are single points. A positive binding is a gain. One that breaks or much stretches a bond of the slab counts as reacted, and is used only where no other was found, or where most clusters react. A cluster is heaped if an atom sits on top of others, or stands over 1.2 Å above one and clearly further from the slab, so an upright one counts. Any other is called flat, and can be tilted, puckered or even three-dimensional. Either may be a saddle. This method missed our own marks against measurements. In r²SCAN+rVV10, dimers' binding on metals had a median error of 47% (0.09 eV; always guessing the measured median gives 34%), too strong in 6 of 14, with the right sign in 10 of 11 changes over 0.1 eV. Lone atoms' binding, nearly all on metals, had a median error of 26% (0.53 eV; always guessing the measured median gives 15%), too strong in 21 of 26, with the right sign in 48 of 62 changes over 0.1 eV. Whether the flat cluster of six is the lower gave the observed wetting in 50 of 59 pairs, and wrongly said 'wets' in 9 and 'does not wet' in 0, while guessing that metals alone are wetted gets 50. No nitride, silica or passivated face was among these. The search can miss a form's lowest cluster, and the slab, its mesh or a sheet's cell can be too small. A search of twice the effort from another seed, on 25 random pairs whose surface mostly stays intact, ended over 0.1 eV lower for 8 of 129 structures and as much higher for 1 (by at most 1.2 eV, or 11% of that one's binding against free atoms). It found 6 forms that the first hadn't, and missed 3. With a denser mesh (and a metal one layer thicker) or a wider sheet, the binding per atom of 12 clusters of four against free atoms moved by at most 0.09 eV (2%). Heaped less flat moved by at most 0.11 eV (10% of its mean size), but for one case whose new search missed the lowest heap, by 2.0 eV."], "members": [{"member": "2 atoms", "note": "Its own record lists doubts.", "r²SCAN+rVV10": 4.77, "PBEsol": 4.63, "rev-vdW-DF2": 4.57}, {"member": "3 atoms", "note": "A reacted structure lies 6.5 eV lower in r²SCAN+rVV10. Its own record lists doubts.", "r²SCAN+rVV10": 3.83, "PBEsol": 3.71, "rev-vdW-DF2": 3.67}, {"member": "4 atoms", "note": "Its flat form's atoms differ in height by 1.0 Å, so that form isn't a level layer. Its own record lists doubts.", "r²SCAN+rVV10": 3.38, "PBEsol": 3.31, "rev-vdW-DF2": 3.22}, {"member": "5 atoms", "note": "Its flat form's atoms differ in height by 0.9 Å, so that form isn't a level layer. Its own record lists doubts.", "r²SCAN+rVV10": 3.07, "PBEsol": 2.96, "rev-vdW-DF2": 2.91}, {"member": "6 atoms", "note": "Its flat form's atoms differ in height by 1.0 Å, so that form isn't a level layer. Its own record lists doubts.", "r²SCAN+rVV10": 2.84, "PBEsol": 2.71, "rev-vdW-DF2": 2.64}], "agreement": {"margin": 0.04, "all methods": {"on_each_member's_sign": {"agree": 5, "disagree": 0}, "on_each_pair's_order": {"agree": 10, "disagree": 0}}, "PBEsol against r²SCAN+rVV10": {"on_each_member's_sign": {"agree": 5, "disagree": 0}, "on_each_pair's_order": {"agree": 10, "disagree": 0}, "mean_difference": -0.114, "mean_absolute_difference_as_percent_of_the_mean_size": 3.2, "mean_absolute_difference_in_changes_between_members_as_percent_of_their_mean_size": 3.5}, "rev-vdW-DF2 against r²SCAN+rVV10": {"on_each_member's_sign": {"agree": 5, "disagree": 0}, "on_each_pair's_order": {"agree": 10, "disagree": 0}, "mean_difference": -0.176, "mean_absolute_difference_as_percent_of_the_mean_size": 4.9, "mean_absolute_difference_in_changes_between_members_as_percent_of_their_mean_size": 2.6}}}]}